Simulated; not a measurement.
{"material": "P2₁/m Bi₂In₄S₉(101) on Cmcm Ta₃N₅(001)", "family": "junctions of semiconductors and insulators", "design": {"substrate": "Ta3N5", "film": "Bi2In4S9", "fit": 1}, "method": "One abrupt interface between two stoichiometric slabs in vacuum, at 0 K, with the film strained to the substrate. Indices are on the axes of each space group's standard setting. Each crystal was relaxed beforehand in r²SCAN+rVV10 in VASP. The learned potential PET-MAD ranked its faces and endings, and with D3 chose the arrangement, and but for magnetic metals and some other magnets set the film's thinning and inner displacements and each slab's far face, which DFT holds as they are. r²SCAN+rVV10 in our DFT code (PAW, 480 eV, dipole correction) relaxed up to 6 Å on each side of the interface, and the same atoms of each slab alone, for up to three pairs of endings. The values are those of the pair with the highest work of separation less the cost of its two cuts, which is the potential's less what the bare slabs gain in DFT. Band edges are those of the unstrained bulk crystals in HSE06, plus any spin–orbit shift, lined up by the atoms' potentials in each slab's middle, and followed to the interface along any field there. The spin–orbit shifts of Bi₂In₄S₉ are HSE06's own, on that build. They're how far the whole zone's edges move, against the mean potential, when the coupling is turned on. The spin–orbit shifts of Ta₃N₅ are from r²SCAN in VASP.", "check_against_measurements": {"summary": "The valence offsets were compared with published measurements on 103 pairs, whatever face was measured, and the conduction offsets on 40, many of them derived from measured gaps. They were 0.91 and 0.93 eV off (root mean square). Half of the valence offsets were within 0.38 eV, but 19 missed by over 1 eV, and the worst by 3.9 eV. Sorted afterwards, those with a face that is said to be made neutral by a partly filled plane, or with a warning of a field, did no better than predicting no change, and those with a gap of over 6 eV were about 1.2 eV off. The work and the dipole are unchecked. About a fifth of the library was added after this comparison: most of its magnets, ordered alloys and semimetals, every crystal of over 24 atoms, and those with Pr, Nd or a noble gas.", "properties": {"valence offset": {"bar": "missed, with a mean error in a change of 0.92 eV, against a bar of 0.35 and 1.76 for predicting no change", "least_change_taken_as_resolved": "0.95 eV"}, "conduction offset": {"bar": "missed, with a mean error in a change of 0.70 eV, against a bar of 0.35 and 1.42 for predicting no change", "least_change_taken_as_resolved": "0.95 eV"}}}, "known_limit": "Our DFT code often warns that a k-mesh, which is shifted off Γ, lacks the crystal's symmetry. For 107 bulk crystals with that warning, the HSE06 gaps were within 0.1 eV of VASP's. Its effect on the slabs is untested.", "warnings": ["Only those faces of Bi₂In₄S₉ that have small cells were tried, so it may have one of lower energy.", "Nothing tests how far the two crystals would react in time, or whether this interface could be grown. Other faces, endings or oxygen contents can give very different values."], "caution": "Some of these results are doubtful; see the notes after them.", "substrate": {"formula": "Ta3N5", "space_group": "Cmcm", "lattice_lengths_A": [3.874, 10.24, 10.272], "face": "(001)", "cells_in_the_ending": 1, "outer_planes_before_relaxing": "TaN, N at 0.6 Å, TaN at 2.0 Å", "on_the_relaxed_bare_face": "each element's outermost atom lies at a depth of 0.0 Å for N and 0.2 Å for Ta", "hse06_gap_eV": 2.23, "r2scan_rvv10_gap_without_spin_orbit_coupling_eV": 1.58, "spin_orbit_coupling_included": true, "bare_ionisation_energy_eV": 5.38, "bare_electron_affinity_eV": 3.15}, "film": {"formula": "Bi2In4S9", "space_group": "P2_1/m", "lattice_lengths_A": [11.127, 3.925, 16.244], "face": "(101)", "cells_in_the_ending": 1, "outer_planes_before_relaxing": "Bi, S at 1.3 Å, S₃ at 1.9 Å, InS at 2.1 Å", "on_the_relaxed_bare_face": "each element's outermost atom lies at a depth of 0.0 Å for Bi, 1.0 Å for S and 2.4 Å for In", "note": "The lattice lengths are the unstrained crystal's, and the bare levels the strained film's.", "hse06_gap_eV": 2.17, "r2scan_rvv10_gap_without_spin_orbit_coupling_eV": 2.06, "spin_orbit_coupling_included": true, "bare_ionisation_energy_eV": 5.69, "bare_electron_affinity_eV": 3.52}, "fit": "1 cell of Bi₂In₄S₉(101) on 4 of Ta₃N₅(001), with [010] along [100], in 79.3 Å² and 250 atoms; the film is strained by +0.6% and −1.3% in the plane and +0.7% along its normal", "values": {"valence_offset_eV": -0.51, "conduction_offset_eV": -0.56, "work_of_separation_J_per_m2": 1.04, "shortest_distance_across_A": 2.53, "interface_dipole_eV": -0.2, "alignment": "staggered (type II), with the lower conduction edge in Bi₂In₄S₉ and the higher valence edge in Ta₃N₅"}, "standard_errors": {}, "definitions": {"valence_offset_eV": "The film's valence edge less the substrate's.", "conduction_offset_eV": "The film's conduction edge less the substrate's.", "work_of_separation_J_per_m2": "The energy to part the interface into two relaxed slabs, with the film still strained.", "shortest_distance_across_A": "The shortest distance between an atom of the substrate and one of the film.", "interface_dipole_eV": "How far joining raises the film's levels against the substrate's, from where a common vacuum level puts them."}, "search": ["the learned potential PET-MAD, with D3's dispersion, relaxed 32 placings, and has a work of separation of 1.08 J/m² for this one", "Ta₃N₅ ends, before relaxing and in one cell of its face, in TaN, N at 0.6 Å, TaN at 2.0 Å", "Bi₂In₄S₉ ends, before relaxing and in one cell of its face, in Bi, S at 1.3 Å, S₃ at 1.9 Å, InS at 2.1 Å"], "other_endings": [], "bonding": "shortest distance across 2.53 Å (Bi–N, the film's atom first); contacts within 1.17 times their covalent radii and 0.7 Å of both atoms' shortest: Bi–N 2.5 per nm² at 2.53 Å, S–Ta 5.0 per nm² at 2.63–2.80 Å, Bi–Ta 3.8 per nm² at 3.17 Å", "structure": {"cell_A": [[3.874, 0.0, 0.0], [0.0, 20.481, 0.0], [0.0, 0.0, 67.2]], "symbols": "Ta N N Ta N N N Ta Ta N N Ta N N N Ta Ta N N Ta N N N Ta Ta N N Ta N N N Ta Ta N N Ta N N N Ta Ta N N Ta N N N Ta Ta N N Ta N N N Ta Ta N N Ta N N N Ta Ta N N Ta N N N Ta Ta N N Ta N N N Ta Ta N N Ta N N N Ta Ta N N Ta N N N Ta Ta N N Ta N N N Ta Ta N N Ta N N N Ta Ta N N Ta N N N Ta Ta N N Ta N N N Ta Ta N N Ta N N N Ta Ta N N Ta N N N Ta Ta N N Ta N N N Ta Ta N N Ta N N N Ta Bi S S S S S In Bi In In S In S S S S S S In S In In Bi In S S S S S Bi Bi S S S S S In Bi In In S In S S S S S S In S In In Bi In S S S S S Bi Bi S S S S S In Bi In In S In S S S S S S In S In In Bi In S S S S S Bi", "substrate_atoms": 160, "positions_from_the_learned_potential_A": [[3.87, 11.7, 7.6], [1.93, 12.26, 7.33], [1.94, 15.06, 8.05], [1.94, 13.48, 9.16], [3.87, 12.75, 9.27], [1.94, 14.9, 10.66], [1.94, 12.23, 11.07], [0.0, 11.62, 11.27], [1.94, 13.99, 12.48], [0.0, 13.4, 12.62], [0.0, 10.72, 13.09], [0.0, 12.26, 14.43], [1.94, 12.93, 14.43], [0.0, 10.72, 15.77], [0.0, 13.4, 16.24], [1.94, 13.99, 16.38], [3.87, 11.61, 17.61], [1.94, 12.2, 17.75], [1.94, 14.88, 18.22], [1.94, 13.34, 19.57], [0.0, 12.67, 19.57], [1.94, 14.88, 20.91], [1.94, 12.2, 21.38], [3.87, 11.61, 21.52], [1.94, 13.99, 22.75], [0.0, 13.4, 22.89], [0.0, 10.72, 23.36], [0.0, 12.26, 24.7], [1.94, 12.93, 24.7], [0.0, 10.72, 26.05], [0.0, 13.4, 26.51], [1.94, 13.99, 26.65], [0.0, 11.64, 27.87], [1.94, 12.21, 28.03], [1.94, 14.88, 28.46], [1.94, 13.39, 29.94], [0.0, 12.67, 29.86], [1.93, 14.95, 31.05], [1.94, 12.19, 31.67], [0.0, 11.64, 31.61], [1.93, 16.82, 7.6], [3.87, 17.38, 7.33], [3.87, 20.18, 8.05], [3.87, 18.6, 9.16], [1.94, 17.87, 9.27], [0.0, 20.02, 10.66], [3.87, 17.35, 11.07], [1.94, 16.74, 11.27], [0.0, 19.11, 12.48], [1.94, 18.52, 12.62], [1.94, 15.84, 13.09], [1.94, 17.38, 14.43], [0.0, 18.05, 14.43], [1.94, 15.84, 15.77], [1.94, 18.52, 16.24], [0.0, 19.11, 16.38], [1.94, 16.73, 17.61], [0.0, 17.32, 17.75], [3.87, 20.0, 18.22], [3.87, 18.46, 19.57], [1.94, 17.79, 19.57], [3.87, 20.0, 20.91], [0.0, 17.32, 21.38], [1.94, 16.73, 21.52], [0.0, 19.11, 22.75], [1.94, 18.52, 22.89], [1.94, 15.84, 23.36], [1.94, 17.38, 24.7], [0.0, 18.05, 24.7], [1.94, 15.84, 26.05], [1.94, 18.52, 26.51], [0.0, 19.11, 26.65], [1.94, 16.73, 27.89], [3.87, 17.35, 28.05], [0.0, 20.01, 28.48], [0.0, 18.49, 30.01], [1.94, 17.81, 29.87], [3.87, 20.08, 31.14], [3.87, 17.27, 31.69], [1.94, 16.68, 31.59], [3.87, 1.46, 7.6], [1.93, 2.02, 7.33], [1.94, 4.82, 8.05], [1.94, 3.24, 9.16], [3.87, 2.51, 9.27], [1.94, 4.66, 10.66], [1.94, 1.99, 11.07], [0.0, 1.38, 11.27], [1.94, 3.75, 12.48], [0.0, 3.16, 12.62], [0.0, 0.48, 13.09], [0.0, 2.02, 14.43], [1.94, 2.69, 14.43], [0.0, 0.48, 15.77], [0.0, 3.16, 16.24], [1.94, 3.75, 16.38], [3.87, 1.37, 17.61], [1.94, 1.96, 17.75], [1.94, 4.64, 18.22], [1.94, 3.1, 19.57], [0.0, 2.43, 19.57], [1.94, 4.64, 20.91], [1.94, 1.96, 21.38], [3.87, 1.37, 21.52], [1.94, 3.75, 22.75], [0.0, 3.16, 22.89], [0.0, 0.48, 23.36], [0.0, 2.02, 24.7], [1.94, 2.69, 24.7], [0.0, 0.48, 26.05], [0.0, 3.16, 26.51], [1.94, 3.75, 26.65], [0.0, 1.33, 27.88], [1.94, 1.96, 28.06], [1.94, 4.65, 28.47], [1.94, 3.11, 29.85], [0.0, 2.47, 29.86], [1.94, 4.81, 31.06], [1.94, 2.0, 31.63], [0.0, 1.34, 31.64], [1.93, 6.58, 7.6], [3.87, 7.14, 7.33], [3.87, 9.94, 8.05], [3.87, 8.36, 9.16], [1.94, 7.63, 9.27], [0.0, 9.78, 10.66], [3.87, 7.11, 11.07], [1.94, 6.5, 11.27], [0.0, 8.87, 12.48], [1.94, 8.28, 12.62], [1.94, 5.6, 13.09], [1.94, 7.14, 14.43], [0.0, 7.81, 14.43], [1.94, 5.6, 15.77], [1.94, 8.28, 16.24], [0.0, 8.87, 16.38], [1.94, 6.49, 17.61], [0.0, 7.08, 17.75], [3.87, 9.76, 18.22], [3.87, 8.22, 19.57], [1.94, 7.55, 19.57], [3.87, 9.76, 20.91], [0.0, 7.08, 21.38], [1.94, 6.49, 21.52], [0.0, 8.87, 22.75], [1.94, 8.28, 22.89], [1.94, 5.6, 23.36], [1.94, 7.14, 24.7], [0.0, 7.81, 24.7], [1.94, 5.6, 26.05], [1.94, 8.28, 26.51], [0.0, 8.87, 26.65], [1.94, 6.51, 27.87], [0.0, 7.1, 28.06], [0.01, 9.78, 28.48], [0.01, 8.4, 29.96], [1.94, 7.68, 29.88], [0.0, 9.85, 31.19], [0.0, 7.05, 31.78], [1.94, 6.62, 31.59], [1.95, 19.63, 59.87], [0.01, 18.31, 58.8], [0.01, 7.52, 58.31], [0.0, 14.44, 58.25], [1.95, 1.01, 58.19], [1.94, 11.2, 58.07], [1.94, 8.82, 57.5], [1.94, 15.74, 56.93], [0.0, 12.27, 56.79], [0.01, 0.01, 56.58], [1.94, 4.61, 56.65], [0.01, 6.15, 55.99], [1.95, 19.09, 55.75], [1.94, 13.72, 55.36], [1.94, 7.89, 55.18], [0.01, 1.83, 54.87], [0.0, 16.53, 54.79], [0.0, 11.14, 54.52], [1.94, 3.6, 54.33], [0.01, 5.12, 53.55], [1.94, 9.85, 53.51], [1.94, 18.0, 53.44], [0.0, 14.46, 53.23], [0.01, 1.01, 52.44], [0.0, 19.07, 52.14], [0.0, 8.55, 52.13], [1.94, 15.84, 51.97], [1.94, 2.41, 51.86], [1.94, 11.49, 51.44], [1.94, 6.33, 51.19], [0.0, 10.24, 50.09], [0.01, 5.08, 49.84], [0.0, 14.15, 49.42], [0.01, 0.73, 49.31], [1.94, 8.02, 49.15], [1.95, 17.98, 49.13], [1.94, 15.56, 48.85], [1.94, 2.12, 48.05], [0.01, 19.05, 47.84], [0.0, 6.72, 47.76], [1.94, 11.45, 47.72], [0.01, 13.05, 46.95], [1.94, 5.41, 46.79], [1.94, 0.07, 46.48], [1.94, 14.76, 46.39], [0.0, 8.6, 45.98], [0.0, 2.82, 45.89], [0.0, 17.94, 45.57], [1.94, 10.3, 45.41], [0.01, 11.9, 44.64], [1.94, 16.63, 44.6], [1.94, 4.3, 44.53], [0.0, 0.76, 44.32], [0.01, 7.79, 43.53], [0.0, 5.37, 43.23], [0.0, 15.33, 43.22], [1.94, 2.14, 43.06], [1.94, 9.2, 42.95], [1.94, 18.27, 42.53], [1.94, 13.11, 42.28], [0.0, 17.02, 41.18], [0.01, 11.86, 40.93], [0.0, 0.45, 40.51], [0.01, 7.51, 40.39], [1.94, 14.8, 40.24], [1.95, 4.28, 40.22], [1.94, 1.86, 39.93], [1.94, 8.9, 39.14], [0.01, 5.35, 38.92], [0.0, 13.5, 38.85], [1.94, 18.24, 38.81], [0.0, 19.8, 38.04], [1.94, 12.43, 37.62], [1.94, 6.87, 37.54], [1.94, 1.02, 37.52], [0.01, 15.5, 37.12], [0.0, 9.69, 36.95], [0.01, 4.18, 36.66], [1.94, 17.31, 36.44], [0.0, 18.78, 35.68], [1.94, 2.78, 35.76], [1.94, 10.94, 35.6], [0.0, 7.58, 35.36], [0.01, 14.53, 34.87], [0.0, 12.15, 34.25], [0.01, 1.88, 34.21], [1.94, 8.94, 34.02], [1.95, 15.88, 34.1], [1.94, 5.55, 34.06], [0.01, 4.3, 32.65]], "relaxed_positions_A": [[3.87, 11.7, 7.6], [1.93, 12.26, 7.33], [1.94, 15.06, 8.05], [1.94, 13.48, 9.16], [3.87, 12.75, 9.27], [1.94, 14.9, 10.66], [1.94, 12.23, 11.07], [0.0, 11.62, 11.27], [1.94, 13.99, 12.48], [0.0, 13.4, 12.62], [0.0, 10.72, 13.09], [0.0, 12.26, 14.43], [1.94, 12.93, 14.43], [0.0, 10.72, 15.77], [0.0, 13.4, 16.24], [1.94, 13.99, 16.38], [3.87, 11.61, 17.61], [1.94, 12.2, 17.75], [1.94, 14.88, 18.22], [1.94, 13.34, 19.57], [0.0, 12.67, 19.57], [1.94, 14.88, 20.91], [1.94, 12.2, 21.38], [3.87, 11.61, 21.52], [1.94, 13.99, 22.75], [0.0, 13.4, 22.89], [0.0, 10.72, 23.36], [0.0, 12.26, 24.7], [1.94, 12.93, 24.7], [0.0, 10.72, 26.05], [0.0, 13.4, 26.51], [1.94, 13.99, 26.65], [0.0, 11.67, 27.85], [1.94, 12.2, 28.04], [1.94, 14.87, 28.46], [1.94, 13.41, 29.93], [0.0, 12.67, 29.86], [1.94, 14.97, 31.06], [1.94, 12.22, 31.68], [0.0, 11.66, 31.61], [1.93, 16.82, 7.6], [3.87, 17.38, 7.33], [3.87, 20.18, 8.05], [3.87, 18.6, 9.16], [1.94, 17.87, 9.27], [0.0, 20.02, 10.66], [3.87, 17.35, 11.07], [1.94, 16.74, 11.27], [0.0, 19.11, 12.48], [1.94, 18.52, 12.62], [1.94, 15.84, 13.09], [1.94, 17.38, 14.43], [0.0, 18.05, 14.43], [1.94, 15.84, 15.77], [1.94, 18.52, 16.24], [0.0, 19.11, 16.38], [1.94, 16.73, 17.61], [0.0, 17.32, 17.75], [3.87, 20.0, 18.22], [3.87, 18.46, 19.57], [1.94, 17.79, 19.57], [3.87, 20.0, 20.91], [0.0, 17.32, 21.38], [1.94, 16.73, 21.52], [0.0, 19.11, 22.75], [1.94, 18.52, 22.89], [1.94, 15.84, 23.36], [1.94, 17.38, 24.7], [0.0, 18.05, 24.7], [1.94, 15.84, 26.05], [1.94, 18.52, 26.51], [0.0, 19.11, 26.65], [1.94, 16.74, 27.88], [3.87, 17.34, 28.06], [0.0, 20.0, 28.48], [-0.0, 18.51, 29.99], [1.94, 17.82, 29.86], [3.87, 20.08, 31.17], [3.87, 17.29, 31.68], [1.94, 16.71, 31.59], [3.87, 1.46, 7.6], [1.93, 2.02, 7.33], [1.94, 4.82, 8.05], [1.94, 3.24, 9.16], [3.87, 2.51, 9.27], [1.94, 4.66, 10.66], [1.94, 1.99, 11.07], [0.0, 1.38, 11.27], [1.94, 3.75, 12.48], [0.0, 3.16, 12.62], [0.0, 0.48, 13.09], [0.0, 2.02, 14.43], [1.94, 2.69, 14.43], [0.0, 0.48, 15.77], [0.0, 3.16, 16.24], [1.94, 3.75, 16.38], [3.87, 1.37, 17.61], [1.94, 1.96, 17.75], [1.94, 4.64, 18.22], [1.94, 3.1, 19.57], [0.0, 2.43, 19.57], [1.94, 4.64, 20.91], [1.94, 1.96, 21.38], [3.87, 1.37, 21.52], [1.94, 3.75, 22.75], [0.0, 3.16, 22.89], [0.0, 0.48, 23.36], [0.0, 2.02, 24.7], [1.94, 2.69, 24.7], [0.0, 0.48, 26.05], [0.0, 3.16, 26.51], [1.94, 3.75, 26.65], [0.0, 1.34, 27.87], [1.94, 1.97, 28.05], [1.94, 4.65, 28.47], [1.94, 3.11, 29.83], [-0.0, 2.45, 29.84], [1.94, 4.82, 31.06], [1.94, 2.02, 31.62], [-0.0, 1.35, 31.63], [1.93, 6.58, 7.6], [3.87, 7.14, 7.33], [3.87, 9.94, 8.05], [3.87, 8.36, 9.16], [1.94, 7.63, 9.27], [0.0, 9.78, 10.66], [3.87, 7.11, 11.07], [1.94, 6.5, 11.27], [0.0, 8.87, 12.48], [1.94, 8.28, 12.62], [1.94, 5.6, 13.09], [1.94, 7.14, 14.43], [0.0, 7.81, 14.43], [1.94, 5.6, 15.77], [1.94, 8.28, 16.24], [0.0, 8.87, 16.38], [1.94, 6.49, 17.61], [0.0, 7.08, 17.75], [3.87, 9.76, 18.22], [3.87, 8.22, 19.57], [1.94, 7.55, 19.57], [3.87, 9.76, 20.91], [0.0, 7.08, 21.38], [1.94, 6.49, 21.52], [0.0, 8.87, 22.75], [1.94, 8.28, 22.89], [1.94, 5.6, 23.36], [1.94, 7.14, 24.7], [0.0, 7.81, 24.7], [1.94, 5.6, 26.05], [1.94, 8.28, 26.51], [0.0, 8.87, 26.65], [1.94, 6.5, 27.86], [0.0, 7.09, 28.07], [0.0, 9.79, 28.47], [0.0, 8.47, 29.91], [1.94, 7.7, 29.92], [0.0, 9.84, 31.24], [0.0, 6.98, 31.89], [1.94, 6.63, 31.59], [1.95, 19.62, 59.87], [0.01, 18.29, 58.81], [0.0, 7.51, 58.31], [0.0, 14.42, 58.25], [1.95, 0.99, 58.19], [1.94, 11.18, 58.07], [1.94, 8.8, 57.5], [1.94, 15.73, 56.93], [0.0, 12.26, 56.79], [0.01, -0.01, 56.58], [1.94, 4.6, 56.66], [0.0, 6.13, 55.99], [1.94, 19.07, 55.75], [1.94, 13.71, 55.36], [1.94, 7.87, 55.19], [0.0, 1.81, 54.87], [0.0, 16.51, 54.79], [-0.0, 11.13, 54.52], [1.94, 3.58, 54.33], [0.01, 5.1, 53.56], [1.94, 9.83, 53.52], [1.94, 17.99, 53.44], [0.0, 14.45, 53.24], [0.0, 0.99, 52.44], [0.0, 19.05, 52.15], [-0.0, 8.53, 52.13], [1.94, 15.83, 51.97], [1.94, 2.4, 51.86], [1.94, 11.48, 51.44], [1.94, 6.31, 51.19], [-0.0, 10.22, 50.1], [0.0, 5.06, 49.85], [0.0, 14.14, 49.42], [0.0, 0.72, 49.31], [1.94, 8.01, 49.15], [1.94, 17.97, 49.14], [1.94, 15.55, 48.85], [1.94, 2.1, 48.05], [0.01, 19.03, 47.84], [0.0, 6.7, 47.76], [1.94, 11.44, 47.72], [0.0, 13.04, 46.96], [1.94, 5.4, 46.79], [1.94, 0.05, 46.48], [1.94, 14.75, 46.4], [-0.0, 8.58, 45.98], [0.0, 2.8, 45.89], [0.0, 17.93, 45.57], [1.94, 10.29, 45.41], [0.01, 11.89, 44.64], [1.94, 16.62, 44.6], [1.94, 4.29, 44.53], [0.0, 0.75, 44.32], [0.0, 7.77, 43.53], [0.0, 5.36, 43.23], [-0.0, 15.31, 43.22], [1.94, 2.13, 43.06], [1.94, 9.18, 42.95], [1.94, 18.26, 42.53], [1.94, 13.1, 42.28], [-0.0, 17.01, 41.18], [0.0, 11.85, 40.93], [0.0, 0.44, 40.51], [0.0, 7.5, 40.4], [1.94, 14.79, 40.24], [1.94, 4.27, 40.23], [1.94, 1.85, 39.94], [1.94, 8.89, 39.14], [0.01, 5.33, 38.93], [0.0, 13.49, 38.85], [1.94, 18.22, 38.81], [0.0, 19.8, 38.02], [1.94, 12.36, 37.69], [1.94, 6.85, 37.56], [1.94, 1.02, 37.51], [0.0, 15.46, 37.11], [0.0, 9.65, 36.97], [0.0, 4.13, 36.71], [1.94, 17.28, 36.44], [0.0, 18.75, 35.68], [1.94, 2.79, 35.7], [1.94, 10.91, 35.62], [0.0, 7.53, 35.36], [0.0, 14.52, 34.83], [0.0, 12.12, 34.27], [0.0, 1.84, 34.21], [1.94, 8.9, 34.04], [1.94, 15.88, 34.09], [1.94, 5.47, 34.14], [0.0, 4.35, 32.63]], "largest_force_eV_per_A": 0.062}, "notes_on_the_results": {"warnings": ["The comparison with measurements had no search of the whole zone, and took every spin–orbit shift from r²SCAN, so it doesn't test how the edges of Bi₂In₄S₉ are found here."]}, "run_times": ["structure search with the learned potential PET-MAD and D3 (250 atoms): 579 s on 16 vCPUs (AMD EPYC).", "r²SCAN+rVV10 potentials and edges of a bulk crystal in our DFT code, 2 runs (16 to 30 atoms): 6 to 28 s each on 16 vCPUs (AMD EPYC).", "HSE06 band edges of a bulk crystal in our DFT code (16 atoms): 13 s on 16 vCPUs (AMD EPYC).", "HSE06 band edges of a bulk crystal in our DFT code (30 atoms): 12 s on 60 vCPUs (AMD EPYC).", "r²SCAN+rVV10 relaxation of a slab in our DFT code (250 atoms): 1,124 s on 60 vCPUs (AMD EPYC).", "r²SCAN+rVV10 single point of a slab in our DFT code (250 atoms): 335 s on 60 vCPUs (AMD EPYC).", "r²SCAN+rVV10 relaxation of a slab in our DFT code, 2 runs (90 to 160 atoms): 128 to 281 s each on 16 vCPUs (AMD EPYC).", "r²SCAN+rVV10 single point of a slab in our DFT code, 2 runs (90 to 160 atoms): 166 to 168 s each on 16 vCPUs (AMD EPYC).", "HSE06 band edges of Ta₃N₅, at listed points and over the zone, in our DFT code (16 atoms): 20 s on 16 vCPUs (AMD EPYC).", "HSE06 band edges of Bi₂In₄S₉, at listed points and over the zone, in our DFT code (30 atoms): 33 s on 16 vCPUs (AMD EPYC).", "HSE06 band edges of Bi₂In₄S₉ over the zone, without and with spin–orbit coupling, each started from r²SCAN, in our DFT code (30 atoms): 1,197 s on 16 vCPUs (Intel Xeon)."]}